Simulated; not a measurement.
{"material": "Fd-3m SrPd₂(111) on R-3m GaGeTe(0001)", "family": "metals on semiconductors and insulators", "design": {"substrate": "GaGeTe", "film": "SrPd2", "fit": 1}, "method": "One abrupt interface between two stoichiometric slabs in vacuum, at 0 K, with the film strained to the substrate. Indices are on the axes of each space group's standard setting. Each crystal was relaxed beforehand in r²SCAN+rVV10 in VASP. The learned potential PET-MAD ranked its faces and endings, and with D3 chose the arrangement, and but for magnetic metals and some other magnets set the film's thinning and inner displacements and each slab's far face, which DFT holds as they are. r²SCAN+rVV10 in our DFT code (PAW, 480 eV, dipole correction) relaxed up to 6 Å on each side of the interface, and the same atoms of each slab alone, for up to three pairs of endings. The values are those of the pair with the highest work of separation less the cost of its two cuts, which is the potential's less what the bare slabs gain in DFT. Band edges are those of the unstrained bulk crystals in HSE06, plus any spin–orbit shift from r²SCAN in VASP, lined up by the atoms' potentials in each slab's middle, and followed to the interface along any field there.", "check_against_measurements": {"summary": "The barriers were compared with published measurements on 249 pairs, whatever face was measured and with a pair's two barriers related by its measured gap, and were 0.45 eV off for electrons and 0.53 for holes (root mean square), with the largest misses on wide gaps. Their differences between two substrates under one metal beat predicting none, though for electrons only narrowly without the gaps of over 5 eV, but those between two metals on one substrate didn't: they were 0.44 eV off against 0.38, though 70% of those measured at 0.2 eV or more had the right sign. The works were compared with those of 62 pairs, mostly from liquid drops on ceramics or glass and then raised by 28% (the median by which the solid metals' calculated surface energies exceed their liquids' measured surface tensions), and were 0.76 J/m² too high on average, most of all on nitrides, SiC and diamond, and their differences were worse than predicting none (1.04 against 0.54 J/m²). The dipole is unchecked. Where two metals' barriers were calculated to differ by 0.65 eV or more, the measured difference was typically a third of that, so a ranking of metals is the calculation's, and may not hold in real contacts. The 25 electron barriers that were calculated at 0.6 eV or less, with 1.5 eV or more for holes, were 0.5 eV too low on average. About a fifth of the library was added after this comparison: most of its magnets, ordered alloys and semimetals, every crystal of over 24 atoms, and those with Pr, Nd or a noble gas. Eleven electron barriers with those metals, seven of them Cr's, were then 0.77 eV off, or 0.43 without Cr on BN, which was 2.2 eV too low. Three more were stopped unfinished.", "properties": {"electron barrier": {"bar": "missed, with an error in a change of substrate of 0.63 eV, against a bar of 0.40 and 1.31 for predicting no change", "least_change_taken_as_resolved": "0.65 eV"}, "hole barrier": {"bar": "missed, with an error in a change of substrate of 0.80 eV, against a bar of 0.40 and 1.71 for predicting no change", "least_change_taken_as_resolved": "0.8 eV"}}, "failed": {"a barrier's change between two metals on one substrate": "an error of 0.44 eV, against a bar of 0.40 and 0.38 for predicting no change", "work of separation": "an error in a change of 1.04 J/m², against a bar of 0.45 and 0.54 for predicting no change"}}, "known_limit": "Against measurements of liquid metals on crystals with a gap, this method's works of separation did worse than predicting no change. They are those of ideal, clean faces, and can be many times the measured ones, above all on diamond, SiC and nitrides. Our DFT code often warns that a k-mesh, which is shifted off Γ, lacks the crystal's symmetry. For 107 bulk crystals with that warning, the HSE06 gaps were within 0.1 eV of VASP's. Its effect on the slabs is untested.", "warnings": ["Spin–orbit coupling may close or invert GaGeTe's gap, which these edges don't allow for, so they may be out by a few tenths of an eV.", "Nothing tests how far the two crystals would react in time, or whether this interface could be grown. Other faces, endings or oxygen contents can give very different values."], "caution": "Some of these results are doubtful; see the notes after them.", "substrate": {"formula": "GaGeTe", "space_group": "R-3m", "lattice_lengths_A": [4.054, 4.054, 35.182], "face": "(0001)", "cells_in_the_ending": 1, "outer_planes_before_relaxing": "Te, Ga at 1.3 Å", "on_the_relaxed_bare_face": "each element's outermost atom lies at a depth of 0.0 Å for Te, 1.3 Å for Ga and 3.7 Å for Ge", "hse06_gap_eV": 0.8, "r2scan_rvv10_gap_without_spin_orbit_coupling_eV": 0.51, "spin_orbit_coupling_included": true, "bare_ionisation_energy_eV": 4.62, "bare_electron_affinity_eV": 3.82}, "film": {"formula": "SrPd2", "space_group": "Fd-3m", "lattice_lengths_A": [7.834, 7.834, 7.834], "face": "(111)", "cells_in_the_ending": 1, "outer_planes_before_relaxing": "Pd, Sr at 0.6 Å, Pd₃ at 2.3 Å", "on_the_relaxed_bare_face": "each element's outermost atom lies at a depth of 0.0 Å for Pd and 0.2 Å for Sr", "note": "The lattice lengths are the unstrained crystal's, and the bare levels the strained film's.", "bare_work_function_eV": 3.02}, "fit": "4 cells of SrPd₂(111) on 7 of GaGeTe(0001), with [1-10] along [41-50], in 99.6 Å² and 156 atoms; the film is strained by −3.2% and −3.2% in the plane and +3.2% along its normal", "values": {"electron_barrier_eV": 0.19, "hole_barrier_eV": 0.61, "work_of_separation_J_per_m2": 0.99, "shortest_distance_across_A": 2.59, "interface_dipole_eV": -0.99}, "standard_errors": {"electron_barrier_eV": 0.2, "hole_barrier_eV": 0.2, "interface_dipole_eV": 0.2}, "definitions": {"electron_barrier_eV": "The substrate's conduction edge less the Fermi level.", "hole_barrier_eV": "The Fermi level less the substrate's valence edge.", "work_of_separation_J_per_m2": "The energy to part the interface into two relaxed slabs, with the film still strained.", "shortest_distance_across_A": "The shortest distance between an atom of the substrate and one of the film.", "interface_dipole_eV": "How far joining raises the film's levels against the substrate's, from where a common vacuum level puts them.", "standard_errors": "Rough allowances for tied endings, a field in a slab, charge in r²SCAN's bands or a semimetal's gap on the k-mesh. They aren't statistical, and leave out the method's own error."}, "search": ["the learned potential PET-MAD, with D3's dispersion, relaxed 32 placings of 2 pairs of endings, and has a work of separation of 1.01 J/m² for this one", "GaGeTe ends, before relaxing and in one cell of its face, in Te, Ga at 1.3 Å", "SrPd₂ ends, before relaxing and in one cell of its face, in Pd, Sr at 0.6 Å, Pd₃ at 2.3 Å"], "other_endings": ["in the same DFT with SrPd₂ ending in Sr, Pd₃ at 1.7 Å, which ranks 0.40 J/m² behind: electron barrier 0.08 eV, hole barrier 0.73 eV, dipole −1.58 eV and work of separation 0.60 J/m², with a bare work function of 2.32 eV for SrPd₂ and Sr–Te nearest across (its joined cell's furthest atom, of Te, moved 0.25 Å; less sure, for charge in r²SCAN's own bands)"], "bonding": "shortest distance across 2.59 Å (Pd–Te, the film's atom first); contacts within 1.17 times their covalent radii and 0.7 Å of both atoms' shortest: Pd–Te 4.0 per nm² at 2.59–2.80 Å, Sr–Te 4.0 per nm² at 3.19–3.42 Å", "structure": {"cell_A": [[-2.027, 10.532, 0.0], [-8.108, -7.022, 0.0], [0.0, 0.0, 50.4]], "symbols": "Te Ga Ge Ge Ga Te Te Ga Ge Ge Ga Te Te Ga Ge Ge Ga Te Te Ga Ge Ge Ga Te Te Ga Ge Ge Ga Te Te Ga Ge Ge Ga Te Te Ga Ge Ge Ga Te Te Ga Ge Ge Ga Te Te Ga Ge Ge Ga Te Te Ga Ge Ge Ga Te Te Ga Ge Ge Ga Te Te Ga Ge Ge Ga Te Te Ga Ge Ge Ga Te Te Ga Ge Ge Ga Te Sr Pd Pd Pd Sr Pd Sr Pd Pd Pd Sr Pd Sr Pd Pd Pd Sr Pd Sr Pd Pd Pd Sr Pd Sr Pd Pd Pd Sr Pd Sr Pd Pd Pd Sr Pd Sr Pd Pd Pd Sr Pd Sr Pd Pd Pd Sr Pd Sr Pd Pd Pd Sr Pd Sr Pd Pd Pd Sr Pd Sr Pd Pd Pd Sr Pd Sr Pd Pd Pd Sr Pd", "substrate_atoms": 84, "positions_from_the_learned_potential_A": [[-6.07, -3.51, 7.42], [-4.05, -2.34, 8.68], [-4.05, -2.34, 11.1], [-6.08, -1.17, 11.91], [-6.08, -1.17, 14.34], [-4.05, -0.0, 15.6], [-6.08, -1.17, 19.16], [-8.11, 0.0, 20.42], [-4.05, -0.0, 22.85], [-4.06, -2.34, 23.69], [-4.06, -2.34, 26.15], [-6.08, -1.08, 27.41], [-8.1, 0.0, 7.42], [-6.07, 1.17, 8.68], [-6.08, 1.17, 11.1], [-8.11, 2.34, 11.91], [-8.11, 2.34, 14.34], [-6.08, 3.51, 15.6], [-8.11, 2.34, 19.16], [-10.13, 3.51, 20.42], [-6.08, 3.51, 22.85], [-6.06, 1.17, 23.63], [-5.93, 1.23, 26.04], [-8.08, 2.35, 27.1], [-4.05, 0.0, 7.42], [-2.02, 1.17, 8.68], [-2.03, 1.17, 11.1], [-4.05, 2.34, 11.91], [-4.05, 2.34, 14.34], [-2.03, 3.51, 15.6], [-4.05, 2.34, 19.16], [-6.08, 3.51, 20.42], [-2.03, 3.51, 22.85], [-2.03, 1.17, 23.67], [-2.1, 1.17, 26.12], [-4.0, 2.43, 27.57], [-6.07, 3.51, 7.42], [-4.05, 4.68, 8.68], [-4.05, 4.68, 11.1], [-6.08, 5.85, 11.91], [-6.08, 5.85, 14.34], [-4.05, 7.02, 15.6], [-6.08, 5.85, 19.16], [-6.08, -3.51, 20.42], [-4.05, 7.02, 22.85], [-4.06, 4.68, 23.68], [-4.04, 4.72, 26.14], [-6.2, 5.82, 27.43], [-10.13, 3.51, 7.42], [-8.1, 4.68, 8.68], [-8.11, 4.68, 11.1], [-8.11, -4.68, 11.91], [-8.11, -4.68, 14.34], [-6.08, -3.51, 15.6], [-8.11, -4.68, 19.16], [-2.03, 3.51, 20.42], [-6.08, -3.51, 22.85], [-8.11, 4.69, 23.6], [-8.18, 4.75, 26.0], [-8.15, -4.73, 27.42], [-2.02, 3.51, 7.42], [-8.1, -2.34, 8.68], [-8.11, -2.34, 11.1], [-2.03, 5.85, 11.91], [-2.03, 5.85, 14.34], [-8.11, -0.0, 15.6], [-2.03, 5.85, 19.16], [-4.05, 7.02, 20.42], [-8.11, -0.0, 22.85], [-8.11, -2.34, 23.67], [-8.11, -2.36, 26.12], [-1.99, 5.85, 27.49], [-4.05, 7.02, 7.42], [-2.02, 8.19, 8.68], [-2.03, 8.19, 11.1], [-2.03, -1.17, 11.91], [-2.03, -1.17, 14.34], [-0.0, -0.0, 15.6], [-2.03, -1.17, 19.16], [-4.05, 0.0, 20.42], [-0.0, -0.0, 22.85], [-2.04, 8.18, 23.62], [-2.02, 8.09, 26.02], [-1.95, -1.24, 27.41], [-9.29, -0.73, 42.98], [-6.24, -4.25, 41.28], [-8.79, -3.37, 41.29], [-6.75, -1.6, 41.29], [-9.29, -0.74, 39.57], [-7.26, -3.08, 38.97], [-2.2, 3.36, 38.35], [-8.28, -1.91, 36.66], [-2.7, 5.99, 36.66], [-7.77, -4.54, 36.66], [-2.2, 3.36, 34.92], [-9.31, -0.75, 34.36], [-7.28, -3.09, 33.67], [-2.2, 7.45, 32.05], [-7.78, -0.45, 32.09], [-1.69, 4.81, 32.01], [-7.28, -3.07, 30.15], [-7.17, 5.21, 29.83], [-8.27, -6.0, 42.98], [-7.26, 1.01, 41.28], [-9.81, 1.9, 41.29], [-7.77, 3.66, 41.29], [-8.28, -6.0, 39.57], [-8.28, 2.19, 38.97], [-3.21, 8.62, 38.35], [-9.29, 3.36, 36.66], [-1.69, 0.72, 36.66], [-8.78, 0.72, 36.66], [-3.22, 8.62, 34.94], [-8.27, -5.98, 34.35], [-8.29, 2.19, 33.72], [-1.19, 2.18, 32.01], [-6.76, -5.7, 32.01], [-0.67, -0.44, 32.1], [-8.28, 2.2, 30.27], [-6.25, -0.23, 29.87], [-5.23, 2.78, 42.98], [-2.19, -0.74, 41.28], [-4.74, 0.14, 41.29], [-2.7, 1.91, 41.29], [-5.24, 2.77, 39.57], [-3.21, 0.43, 38.97], [-6.25, -0.15, 38.35], [-4.22, 1.6, 36.66], [-6.76, 2.48, 36.66], [-3.72, -1.03, 36.66], [-6.26, -0.16, 34.94], [-5.23, 2.77, 34.36], [-3.21, 0.44, 33.69], [-6.25, 3.94, 32.08], [-3.73, 3.06, 32.05], [-5.76, 1.31, 32.07], [-3.26, 0.38, 30.18], [-3.27, 8.67, 29.85], [-4.22, -2.49, 42.98], [-3.2, 4.52, 41.28], [-5.75, 5.41, 41.29], [-3.71, 7.17, 41.29], [-4.22, -2.49, 39.57], [-4.22, 5.7, 38.97], [-7.27, 5.11, 38.35], [-5.24, 6.87, 36.66], [-5.74, -2.79, 36.66], [-4.73, 4.23, 36.66], [-7.27, 5.12, 34.94], [-4.22, -2.5, 34.39], [-4.22, 5.69, 33.68], [-5.23, -1.32, 32.14], [-2.7, -2.2, 32.12], [-4.72, -3.94, 32.12], [-4.16, 5.71, 30.16], [-2.29, 3.29, 29.73]], "relaxed_positions_A": [[-6.07, -3.51, 7.42], [-4.05, -2.34, 8.68], [-4.05, -2.34, 11.1], [-6.08, -1.17, 11.91], [-6.08, -1.17, 14.34], [-4.05, 0.0, 15.6], [-6.08, -1.17, 19.16], [-8.11, 0.0, 20.42], [-4.05, 0.0, 22.85], [-4.05, -2.34, 23.68], [-4.06, -2.35, 26.16], [-6.07, -1.06, 27.41], [-8.1, 0.0, 7.42], [-6.07, 1.17, 8.68], [-6.08, 1.17, 11.1], [-8.11, 2.34, 11.91], [-8.11, 2.34, 14.34], [-6.08, 3.51, 15.6], [-8.11, 2.34, 19.16], [-10.13, 3.51, 20.42], [-6.08, 3.51, 22.85], [-6.07, 1.16, 23.62], [-5.85, 1.28, 26.05], [-8.07, 2.35, 27.05], [-4.05, 0.0, 7.42], [-2.02, 1.17, 8.68], [-2.03, 1.17, 11.1], [-4.05, 2.34, 11.91], [-4.05, 2.34, 14.34], [-2.03, 3.51, 15.6], [-4.05, 2.34, 19.16], [-6.08, 3.51, 20.42], [-2.03, 3.51, 22.85], [-2.03, 1.16, 23.68], [-2.09, 1.18, 26.15], [-3.92, 2.47, 27.65], [-6.07, 3.51, 7.42], [-4.05, 4.68, 8.68], [-4.05, 4.68, 11.1], [-6.08, 5.85, 11.91], [-6.08, 5.85, 14.34], [-4.05, 7.02, 15.6], [-6.08, 5.85, 19.16], [-6.08, -3.51, 20.42], [-4.05, 7.02, 22.85], [-4.05, 4.68, 23.68], [-4.03, 4.72, 26.16], [-6.21, 5.8, 27.43], [-10.13, 3.51, 7.42], [-8.1, 4.68, 8.68], [-8.11, 4.68, 11.1], [-8.11, -4.68, 11.91], [-8.11, -4.68, 14.34], [-6.08, -3.51, 15.6], [-8.11, -4.68, 19.16], [-2.03, 3.51, 20.42], [-6.08, -3.51, 22.85], [-8.1, 4.69, 23.6], [-8.21, 4.76, 26.0], [-8.15, -4.72, 27.45], [-2.02, 3.51, 7.42], [-8.1, -2.34, 8.68], [-8.11, -2.34, 11.1], [-2.03, 5.85, 11.91], [-2.03, 5.85, 14.34], [-8.11, 0.0, 15.6], [-2.03, 5.85, 19.16], [-4.05, 7.02, 20.42], [-8.11, 0.0, 22.85], [-8.1, -2.34, 23.67], [-8.1, -2.35, 26.14], [-1.97, 5.83, 27.54], [-4.05, 7.02, 7.42], [-2.02, 8.19, 8.68], [-2.03, 8.19, 11.1], [-2.03, -1.17, 11.91], [-2.03, -1.17, 14.34], [0.0, 0.0, 15.6], [-2.03, -1.17, 19.16], [-4.05, 0.0, 20.42], [0.0, 0.0, 22.85], [-2.03, 8.18, 23.61], [-1.99, 8.04, 26.02], [-1.94, -1.27, 27.39], [-9.28, -0.73, 42.98], [-6.24, -4.25, 41.28], [-8.79, -3.37, 41.28], [-6.75, -1.6, 41.28], [-9.29, -0.74, 39.57], [-7.26, -3.08, 38.97], [-2.2, 3.36, 38.35], [-8.28, -1.91, 36.66], [-2.7, 5.99, 36.66], [-7.77, -4.54, 36.66], [-2.19, 3.36, 34.91], [-9.3, -0.75, 34.35], [-7.27, -3.08, 33.69], [-2.19, 7.45, 32.02], [-7.78, -0.44, 32.07], [-1.68, 4.82, 32.01], [-7.25, -3.07, 30.17], [-7.15, 5.21, 29.82], [-8.27, -6.0, 42.98], [-7.26, 1.01, 41.28], [-9.8, 1.9, 41.28], [-7.76, 3.66, 41.28], [-8.28, -6.0, 39.57], [-8.28, 2.19, 38.97], [-3.21, 8.62, 38.35], [-9.29, 3.36, 36.66], [-1.69, 0.73, 36.66], [-8.78, 0.72, 36.66], [-3.21, 8.62, 34.93], [-8.27, -5.99, 34.35], [-8.27, 2.2, 33.7], [-1.18, 2.18, 32.01], [-6.76, -5.7, 32.0], [-0.66, -0.44, 32.08], [-8.28, 2.19, 30.23], [-6.22, -0.24, 29.85], [-5.23, 2.78, 42.98], [-2.19, -0.74, 41.28], [-4.74, 0.14, 41.28], [-2.7, 1.91, 41.28], [-5.24, 2.77, 39.57], [-3.21, 0.43, 38.97], [-6.25, -0.15, 38.35], [-4.22, 1.6, 36.66], [-6.76, 2.48, 36.66], [-3.72, -1.03, 36.66], [-6.25, -0.15, 34.93], [-5.23, 2.77, 34.36], [-3.2, 0.45, 33.71], [-6.24, 3.95, 32.06], [-3.72, 3.06, 32.04], [-5.75, 1.32, 32.04], [-3.24, 0.4, 30.19], [-3.28, 8.67, 29.83], [-4.22, -2.49, 42.98], [-3.2, 4.53, 41.28], [-5.75, 5.41, 41.28], [-3.71, 7.17, 41.28], [-4.22, -2.49, 39.57], [-4.22, 5.7, 38.97], [-7.27, 5.11, 38.35], [-5.24, 6.87, 36.66], [-5.74, -2.79, 36.66], [-4.73, 4.23, 36.66], [-7.26, 5.11, 34.92], [-4.22, -2.49, 34.39], [-4.21, 5.7, 33.69], [-5.23, -1.32, 32.13], [-2.7, -2.2, 32.11], [-4.72, -3.94, 32.11], [-4.16, 5.71, 30.17], [-2.25, 3.33, 29.72]], "largest_force_eV_per_A": 0.04}, "notes_on_the_results": {"warnings": ["The Fermi level has reached r²SCAN's own conduction band, whose carriers hold it back, so the barriers are less sure. The edges are read just behind the relaxed atoms."]}, "run_times": ["structure search with the learned potential PET-MAD and D3 (156 atoms): 191 s on 16 vCPUs (AMD EPYC).", "r²SCAN+rVV10 potentials and edges of a bulk crystal in our DFT code (6 atoms): 5 s on 16 vCPUs (AMD EPYC).", "HSE06 band edges of a bulk crystal in our DFT code (6 atoms): 15 s on 16 vCPUs (AMD EPYC).", "r²SCAN+rVV10 relaxation of a slab in our DFT code, 3 runs (84 to 156 atoms): 80 to 595 s each on 16 vCPUs (AMD EPYC).", "r²SCAN+rVV10 single point of a slab in our DFT code, 2 runs (156 atoms): 280 to 284 s each on 60 vCPUs (AMD EPYC).", "r²SCAN+rVV10 single point of a slab in our DFT code (84 atoms): 140 s on 16 vCPUs (AMD EPYC).", "r²SCAN+rVV10 relaxation of a slab in our DFT code, 2 runs (72 atoms): 247 to 405 s each on 16 vCPUs (AMD EPYC).", "r²SCAN+rVV10 single point of a slab in our DFT code, 2 runs (72 atoms): 536 to 575 s each on 16 vCPUs (AMD EPYC)."]}